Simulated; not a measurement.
{"material": "amorphous Si₄₉Al₂₇Sc₁₅Ti₉ oxide", "family": "silicate, aluminate and oxynitride glasses", "design": {"Al": 27, "Mg": 0, "Sr": 0, "La": 0, "Y": 0, "Sc": 15, "Ta": 0, "Ti": 9, "nitrogen": 0}, "nominal_atomic_percent": {"Si": 17.56, "Al": 9.68, "Sc": 5.38, "Ti": 3.23, "O": 64.16}, "method": "One small cell of this glass, which a learned potential quenched from the melt. r²SCAN in the DFT code relaxed the atoms without spin, in a cell whose volume the potential had set, and HSE06 was run on the result. A gap lies between a cell's highest filled and lowest empty levels at Γ, so tail and defect states count. The formation energy is from the elements' crystals and O₂ and N₂ molecules, with no correction. The quench is many orders of magnitude faster than any real melt's, and the glass has no hydrogen or pores, so a deposited film may be denser or lighter. This composition may crystallise or unmix when it is really melted.", "check_against_measurements": "None of these values has been checked against measurements.", "atoms_in_the_cell": {"Al": 8, "O": 50, "Sc": 4, "Si": 14, "Ti": 2}, "shows_crystalline_order": false, "formation_energy_ev_per_atom": -3.075, "r2scan_gap_ev": 4.477, "hse06_gap_ev": 5.796, "relaxation": {"converged": true, "steps": 9, "energy_change_ev": -0.084, "largest_force_left_ev_per_angstrom": 0.011}, "structure_from_the_learned_potential": {"cubic_cell_side_angstrom": 10.244, "positions_angstrom": {"Al": [[0.702, 6.483, 5.369], [8.889, 0.529, 7.18], [1.632, 7.072, 2.874], [1.031, 6.345, 8.093], [9.907, 2.229, 4.824], [8.032, 4.905, 4.943], [8.379, 7.297, 7.237], [7.381, 4.583, 7.863]], "O": [[5.11, 3.547, 9.821], [0.943, 2.648, 8.288], [3.446, 4.217, 5.283], [2.278, 0.467, 9.161], [1.004, 3.289, 4.671], [2.763, 3.48, 2.714], [0.456, 5.118, 9.14], [1.875, 5.691, 3.996], [7.86, 8.619, 4.202], [9.498, 5.856, 4.627], [6.611, 8.201, 6.606], [7.035, 5.472, 9.333], [2.049, 6.013, 6.648], [1.421, 7.711, 9.146], [4.884, 9.251, 2.83], [0.264, 6.609, 1.924], [8.228, 7.673, 8.97], [2.946, 7.533, 1.845], [8.18, 7.162, 1.119], [5.987, 3.763, 2.041], [7.61, 5.754, 6.551], [10.063, 6.817, 6.952], [5.07, 6.153, 2.854], [4.492, 6.679, 5.932], [4.074, 4.912, 7.812], [1.651, 1.195, 1.747], [8.605, 0.876, 8.839], [5.262, 1.292, 4.277], [1.759, 9.211, 6.792], [7.564, 5.563, 3.252], [8.86, 9.016, 6.654], [2.794, 0.161, 4.162], [0.251, 9.167, 1.682], [4.215, 8.475, 7.889], [9.265, 3.116, 10.152], [9.169, 1.004, 1.233], [5.762, 7.511, 0.33], [0.923, 7.954, 4.312], [8.376, 3.108, 4.925], [4.335, 1.817, 1.394], [10.151, 1.089, 6.143], [4.761, 9.273, 5.412], [10.157, 0.859, 3.63], [7.379, 0.578, 6.054], [3.624, 2.349, 8.0], [6.117, 4.296, 4.665], [6.889, 1.851, 0.414], [8.876, 3.718, 7.718], [6.111, 3.341, 7.378], [2.437, 2.924, 0.082]], "Sc": [[1.129, 9.898, 5.024], [6.428, 2.383, 5.36], [10.062, 7.723, 0.383], [8.844, 7.119, 3.107]], "Si": [[2.257, 4.097, 4.132], [4.383, 10.188, 4.1], [6.071, 4.926, 3.151], [8.455, 1.696, 10.224], [2.782, 2.328, 1.559], [2.3, 2.073, 8.939], [10.031, 3.678, 8.827], [5.606, 2.719, 0.878], [7.538, 9.225, 5.632], [3.565, 5.426, 6.365], [0.212, 0.495, 2.053], [4.733, 3.5, 8.27], [7.21, 6.916, 10.065], [4.944, 8.129, 6.496]], "Ti": [[2.492, 9.075, 8.338], [4.717, 7.688, 1.896]]}}, "structure_relaxed_by_dft": {"cubic_cell_side_angstrom": 10.244, "positions_angstrom": {"Al": [[0.688, 6.492, 5.37], [8.87, 0.53, 7.168], [1.629, 7.124, 2.871], [1.013, 6.364, 8.096], [9.897, 2.223, 4.804], [8.029, 4.904, 4.947], [8.364, 7.302, 7.239], [7.398, 4.569, 7.884]], "O": [[5.106, 3.565, 9.824], [0.979, 2.676, 8.265], [3.402, 4.223, 5.273], [2.269, 0.465, 9.149], [0.981, 3.305, 4.626], [2.788, 3.509, 2.698], [0.451, 5.132, 9.141], [1.865, 5.715, 3.979], [7.828, 8.608, 4.204], [9.49, 5.859, 4.62], [6.605, 8.185, 6.603], [7.085, 5.443, 9.365], [2.041, 6.02, 6.651], [1.388, 7.741, 9.141], [4.907, 9.206, 2.858], [0.254, 6.617, 1.942], [8.217, 7.667, 8.973], [2.951, 7.55, 1.826], [8.196, 7.178, 1.122], [5.99, 3.8, 2.031], [7.608, 5.735, 6.563], [10.05, 6.818, 6.944], [5.016, 6.142, 2.905], [4.48, 6.681, 5.913], [4.084, 4.899, 7.783], [1.658, 1.238, 1.761], [8.59, 0.885, 8.826], [5.237, 1.282, 4.257], [1.788, 9.221, 6.805], [7.532, 5.569, 3.282], [8.842, 9.018, 6.641], [2.79, 0.126, 4.142], [0.357, 9.164, 1.717], [4.203, 8.438, 7.908], [9.317, 3.092, 10.155], [9.194, 0.94, 1.203], [5.761, 7.457, 0.348], [0.906, 7.971, 4.325], [8.36, 3.102, 4.912], [4.355, 1.835, 1.406], [10.146, 1.094, 6.137], [4.748, 9.293, 5.444], [10.165, 0.836, 3.627], [7.364, 0.579, 6.028], [3.648, 2.331, 8.004], [6.091, 4.264, 4.663], [6.918, 1.901, 0.419], [8.897, 3.715, 7.72], [6.128, 3.32, 7.4], [2.453, 2.926, 0.067]], "Sc": [[1.128, 9.899, 5.03], [6.395, 2.37, 5.34], [10.077, 7.736, 0.417], [8.817, 7.11, 3.111]], "Si": [[2.236, 4.118, 4.1], [4.386, 10.157, 4.097], [6.044, 4.933, 3.172], [8.478, 1.696, 10.226], [2.8, 2.353, 1.548], [2.316, 2.072, 8.931], [10.056, 3.679, 8.829], [5.616, 2.744, 0.879], [7.526, 9.226, 5.626], [3.554, 5.428, 6.35], [0.243, 0.493, 2.053], [4.74, 3.496, 8.27], [7.219, 6.903, 10.072], [4.939, 8.123, 6.505]], "Ti": [[2.496, 9.07, 8.346], [4.716, 7.656, 1.909]]}}, "run_times": ["a learned potential's quench at 7 K/ps in LAMMPS, 4 melts to a run, 4 runs (399 atoms): 4,078 to 4,171 s each on 4 vCPUs (AMD EPYC).", "a learned potential's quench of 6 small cells in LAMMPS (81 atoms): 229 s on 4 vCPUs (AMD EPYC).", "r²SCAN relaxation, 6 runs (78 to 81 atoms): 36 to 77 s each on 16 vCPUs (AMD EPYC).", "r²SCAN single point, 6 runs (78 to 81 atoms): 7 to 11 s each on 16 vCPUs (AMD EPYC).", "HSE06 single point, 6 runs (78 to 81 atoms): 12 to 21 s each on 16 vCPUs (AMD EPYC)."]}